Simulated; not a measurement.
{"formula": "RaBeH4", "space_group": "Ama2", "property": "orbital make-up of the electronic states", "method": {"name": "r²SCAN, with Löwdin's projections of the states", "program": "our DFT code", "known_error": "In our tests on 61 crystals, our DFT code and VASP agreed within 0.05 eV on a centre and 1 point on a share nine times in ten, but another choice of orbitals often changes a share by 10 to 60% of itself, and typically moves a centre by 0.1 eV, or by 0.3 for an early metal's d and 0.7 for a metal's p."}, "notes": ["Our DFT code projects the states on free atoms' orbitals, made orthogonal by Löwdin's method, and our own script averages over energy, so counts and shares are approximate.", "A shell's centre is the mean energy of the middle 80% of its filled states, over all its element's atoms, and its marks are the means around their 10% and 90% points. Its count includes its share of the bonds, so a formally empty shell has one too.", "Energies are from the valence-band top, and states are counted down to −12 eV. A shell may have gaps between its marks, so its centre is a mean and needn't be a level. Weight in a distant band can pull a mark far out, and the centre too.", "The shares of the highest filled and the lowest empty state are means over any states that are degenerate with them. Those within 0.3 eV can differ, since a flatter band nearby can outweigh that state.", "The rest of the states lies in shells that aren't named, such as most elements' outer s, or in no orbital, as between the atoms. Most metals' empty p shells aren't projected on, so their neighbours' counts and shares take in part of that weight.", "The empty d shell of Ra is projected on for the shares, and not for the counts.", "The d shell of Ra is wide enough to take in part of the neighbours' states, so its weight in the filled states can be too high.", "The values leave out spin–orbit coupling.", "The remaining notes are on the crystal's structure and ground state.", "Nearly all the compounds of Ra from which the hull is built are copies of like elements' compounds, so a missing competing phase is likelier than usual.", "The gap in r²SCAN is typically 20 to 30% too narrow, by our tests."], "structure": {"cell": {"a": 8.824, "b": 8.693, "c": 4.543}, "sites": [["Ra", "4a", 0, 0, 0], ["Be", "4b", 0.25, 0.1391, 0.4625], ["H", "4b", 0.25, 0.1463, 0.1502], ["H", "4b", 0.25, 0.478, 1.0464], ["H", "8c", 0.1081, 0.2029, 0.5608]], "relaxed_in": "r²SCAN", "starting_structure": "a guess, made by putting other elements into another crystal's structure, with its cell estimated from like compounds, by learned potentials and a fit to DFT's volumes"}, "values": {"filled_shells": {"H 1s": {"electrons_per_atom": 1.2, "centre_eV": -1.41, "lower_mark_eV": -4.1, "upper_mark_eV": -0.2}}, "shares_within_0.3_eV_of_the_valence_band_top_percent": {"H 1s": 59, "Ra 6d": 7, "the rest": 34}, "shares_within_0.3_eV_of_the_conduction_band_bottom_percent": {"Ra 6d": 82, "H 1s": 2, "the rest": 16}, "shares_of_the_highest_filled_state_percent": {"H 1s": 60, "Ra 6d": 2, "the rest": 38}, "shares_of_the_lowest_empty_state_percent": {"Ra 6d": 83, "H 1s": 1, "the rest": 16}}, "ground_state": {"method": "r²SCAN", "program": "our DFT code", "energy_above_hull_meV_per_atom": 0, "magnetic_order": "none"}, "run_times": {"this_property": ["Our DFT code, r²SCAN single point with density of states, 2 runs (12 atoms, 108 k-points, 1,372-point k-mesh for the density of states): 27 to 31 s each on 16 vCPUs (Intel Xeon).", "Of these, the runs added for the analysis of the shells (methods run: r²SCAN) used 8.3 vCPU-minutes.", "Of these, the runs added for the analysis of the band edges (methods run: r²SCAN) used 7.2 vCPU-minutes.", "A calculation may also rest on runs that weren't added for it."]}}